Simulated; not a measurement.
{"material": "Pbcn Rh₂O₃(001) on P4₂/nmc HfO₂(100)", "family": "junctions of semiconductors and insulators", "design": {"substrate": "HfO2 P4_2/nmc", "film": "Rh2O3", "fit": 1}, "method": "One abrupt interface between two stoichiometric slabs in vacuum, at 0 K, with the film strained to the substrate. Each crystal was relaxed beforehand in r²SCAN+rVV10 in VASP. The learned potential PET-MAD ranked its faces and endings, and with D3 chose the arrangement, and but for a ferromagnet set the film's thinning and inner displacements and each slab's far face, which DFT holds as they are. r²SCAN+rVV10 in our DFT code (PAW, 480 eV, dipole correction) relaxed up to 6 Å on each side of the interface, and the same atoms of each slab alone, for up to three pairs of endings. The values are those of the pair with the highest work of separation less what its two cuts cost in the potential. Band edges are those of the unstrained bulk crystals in HSE06, plus any spin–orbit shift from r²SCAN in VASP, lined up by the atoms' potentials in each slab's middle, and followed to the interface along any field there.", "check_against_measurements": {"summary": "The valence offsets were compared with published measurements on 103 pairs, whatever face was measured, and the conduction offsets on 40, many of them derived from measured gaps. They were 0.91 and 0.93 eV off (root mean square). Half of the valence offsets were within 0.38 eV, but 19 missed by over 1 eV, and the worst by 3.9 eV. Sorted afterwards, those with a face that is said to be made neutral by a partly filled plane, or with a warning of a field, did no better than predicting no change, and those with a gap of over 6 eV were about 1.2 eV off. The work and the dipole are unchecked. About a fifth of the library was added after this comparison: most of its magnets, ordered alloys and semimetals, every crystal of over 24 atoms, and those with Pr, Nd or a noble gas.", "properties": {"valence offset": {"bar": "missed, with a mean error in a change of 0.92 eV, against a bar of 0.35 and 1.76 for predicting no change", "least_change_taken_as_resolved": "0.95 eV"}, "conduction offset": {"bar": "missed, with a mean error in a change of 0.70 eV, against a bar of 0.35 and 1.42 for predicting no change", "least_change_taken_as_resolved": "0.95 eV"}}}, "known_limit": "An outer plane is only partly filled on Rh₂O₃(001) (which keeps O of a plane of O₂). Such a face's bare levels may be far from a real surface's, and so may the line-up where the crystals hardly bond. The comparison with measurements didn't count these among its partly filled polar planes.", "warnings": ["Nothing tests whether the two crystals would react, or whether this interface could be grown. Other faces, endings or oxygen contents can give very different values."], "caution": "Some of these results are doubtful; see the notes after them.", "substrate": {"formula": "HfO2", "space_group": "P4_2/nmc", "lattice_lengths_A": [3.564, 3.564, 5.152], "face": "(100)", "cells_in_the_ending": 1, "outer_planes_before_relaxing": "HfO₂, HfO₂ at 1.8 Å", "hse06_gap_eV": 6.3, "spin_orbit_coupling_included": true, "bare_ionisation_energy_eV": 7.19, "bare_electron_affinity_eV": 0.88}, "film": {"formula": "Rh2O3", "space_group": "Pbcn", "lattice_lengths_A": [7.244, 5.177, 5.38], "face": "(001)", "cells_in_the_ending": 1, "outer_planes_before_relaxing": "O, O₂ at 0.7 Å, Rh₂ at 1.2 Å, Rh₂ at 1.5 Å", "hse06_gap_eV": 2.56, "spin_orbit_coupling_included": true, "bare_ionisation_energy_eV": 7.49, "bare_electron_affinity_eV": 4.93}, "fit": "1 cell of Rh₂O₃(001) on 2 of HfO₂(100), with [010] along [001], in 36.7 Å² and 156 atoms; the film is strained by −0.5% and −1.6% in the plane and +0.9% along its normal", "values": {"valence_offset_eV": 0.89, "conduction_offset_eV": -2.85, "work_of_separation_J_per_m2": 1.64, "shortest_distance_across_A": 1.99, "interface_dipole_eV": 1.2, "alignment": "straddling (type I), with the lower conduction edge in Rh₂O₃ and the higher valence edge in Rh₂O₃"}, "standard_errors": {}, "definitions": {"valence_offset_eV": "The film's valence edge less the substrate's.", "conduction_offset_eV": "The film's conduction edge less the substrate's.", "work_of_separation_J_per_m2": "The energy to part the interface into two relaxed slabs, with the film still strained.", "shortest_distance_across_A": "The shortest distance between an atom of the substrate and one of the film.", "interface_dipole_eV": "How far joining raises the film's levels against the substrate's, from where a common vacuum level puts them."}, "search": ["the learned potential PET-MAD, with D3's dispersion, relaxed 32 placings, and has a work of separation of 1.61 J/m² for this one", "HfO₂ ends, before relaxing and in one cell of its face, in HfO₂, HfO₂ at 1.8 Å", "Rh₂O₃ ends, before relaxing and in one cell of its face, in O, O₂ at 0.7 Å, Rh₂ at 1.2 Å, Rh₂ at 1.5 Å"], "other_endings": [], "bonding": "shortest distance across 1.99 Å (Rh–O, the film's atom first); contacts within 1.17 times their covalent radii and 0.7 Å of both atoms' shortest: Rh–O 2.7 per nm² at 1.99 Å, O–Hf 5.4 per nm² at 2.01–2.30 Å", "structure": {"cell_A": [[0.0, 5.152, 0.0], [-7.128, 0.0, 0.0], [0.0, 0.0, 57.6]], "symbols": "Hf O O Hf O O Hf O O Hf O O Hf O O Hf O O Hf O O Hf O O Hf O O Hf O O Hf O O Hf O O Hf O O Hf O O Hf O O Hf O O Hf O O Hf O O Hf O O Hf O O Hf O O Hf O O O O O Rh Rh Rh Rh O O O O O O Rh Rh Rh Rh O O O O O O Rh Rh Rh Rh O O O O O O Rh Rh Rh Rh O O O O O O Rh Rh Rh Rh O O O O O O Rh Rh Rh Rh O O O O O O Rh Rh Rh Rh O O O O O O Rh Rh Rh Rh O O O O O O Rh Rh Rh Rh O O O", "substrate_atoms": 66, "positions_from_the_learned_potential_A": [[-3.56, 2.05, 7.22], [-1.78, 0.91, 6.88], [-1.78, 3.34, 6.95], [-1.78, 4.68, 8.49], [-3.56, 0.69, 8.73], [-3.57, 3.31, 8.78], [-3.56, 2.52, 10.71], [-1.78, 1.57, 10.7], [-1.78, 4.14, 10.55], [-1.78, 0.0, 12.39], [-3.56, 1.04, 12.39], [-3.56, 3.61, 12.39], [-3.56, 2.58, 14.17], [-1.78, 1.54, 14.17], [-1.78, 4.11, 14.17], [-1.78, 0.0, 15.95], [-3.56, 1.04, 15.95], [-3.56, 3.61, 15.95], [-3.56, 2.58, 17.73], [-1.78, 1.54, 17.73], [-1.78, 4.11, 17.73], [-1.78, 0.0, 19.51], [-3.56, 1.04, 19.51], [-3.56, 3.61, 19.51], [-3.57, 2.57, 21.27], [-1.79, 1.55, 21.41], [-1.75, 4.15, 21.27], [-1.77, 5.06, 23.26], [-3.75, 1.08, 23.22], [-3.5, 3.68, 23.02], [-3.56, 2.51, 24.75], [-1.8, 1.35, 24.76], [-1.77, 3.84, 24.85], [-0.0, 2.05, 7.22], [-5.35, 0.91, 6.88], [-5.35, 3.34, 6.95], [-5.35, 4.68, 8.49], [-7.13, 0.69, 8.73], [-0.0, 3.31, 8.78], [-7.13, 2.52, 10.71], [-5.35, 1.57, 10.7], [-5.35, 4.14, 10.55], [-5.35, 0.0, 12.39], [0.0, 1.04, 12.39], [0.0, 3.61, 12.39], [0.0, 2.58, 14.17], [-5.35, 1.54, 14.17], [-5.35, 4.11, 14.17], [-5.35, 0.0, 15.95], [0.0, 1.04, 15.95], [0.0, 3.61, 15.95], [0.0, 2.58, 17.73], [-5.35, 1.54, 17.73], [-5.35, 4.11, 17.73], [-5.35, 0.0, 19.51], [0.0, 1.04, 19.51], [0.0, 3.61, 19.51], [-0.01, 2.59, 21.29], [-5.35, 1.58, 21.18], [-5.36, 4.13, 21.32], [-5.36, 4.97, 23.18], [-6.97, 1.08, 23.25], [-0.04, 3.65, 23.07], [-0.1, 2.5, 24.82], [-5.4, 1.51, 25.53], [-5.32, 3.85, 24.83], [-2.52, 3.21, 50.72], [-3.9, 0.82, 50.13], [-5.32, 3.42, 50.1], [-7.09, 4.25, 49.6], [-2.1, 1.62, 49.69], [-5.6, 1.57, 49.43], [-3.57, 4.17, 49.44], [-1.74, 4.93, 48.87], [-0.33, 2.32, 48.95], [-6.33, 0.09, 48.18], [-2.85, 2.61, 48.16], [-5.33, 2.36, 47.4], [-3.92, 4.93, 47.43], [-2.09, 4.18, 46.99], [-0.04, 1.61, 47.0], [-3.61, 1.59, 46.65], [-5.64, 4.19, 46.65], [-0.36, 3.44, 46.2], [-1.77, 0.86, 46.2], [-6.42, 0.59, 45.46], [-2.85, 3.16, 45.45], [-3.93, 0.87, 44.74], [-5.34, 3.45, 44.74], [-0.04, 4.18, 44.27], [-2.09, 1.61, 44.27], [-5.66, 1.62, 43.95], [-3.62, 4.19, 43.95], [-1.77, 4.93, 43.48], [-0.36, 2.35, 43.48], [-6.42, 0.06, 42.76], [-2.85, 2.64, 42.75], [-5.33, 2.35, 42.02], [-3.93, 4.93, 42.03], [-2.1, 4.2, 41.56], [-0.05, 1.61, 41.56], [-3.61, 1.61, 41.23], [-5.65, 4.19, 41.24], [-0.37, 3.44, 40.77], [-1.78, 0.87, 40.76], [-6.41, 0.59, 40.04], [-2.85, 3.17, 40.03], [-3.93, 0.87, 39.31], [-5.34, 3.45, 39.32], [-0.04, 4.18, 38.84], [-2.09, 1.61, 38.84], [-5.66, 1.62, 38.52], [-3.62, 4.19, 38.52], [-1.77, 4.93, 38.05], [-0.36, 2.35, 38.05], [-6.42, 0.06, 37.33], [-2.85, 2.64, 37.32], [-5.33, 2.35, 36.6], [-3.93, 4.93, 36.6], [-2.1, 4.2, 36.13], [-0.05, 1.61, 36.13], [-3.61, 1.61, 35.8], [-5.65, 4.19, 35.81], [-0.37, 3.44, 35.34], [-1.78, 0.87, 35.33], [-6.41, 0.59, 34.61], [-2.85, 3.17, 34.61], [-3.93, 0.87, 33.88], [-5.34, 3.45, 33.89], [-0.04, 4.18, 33.42], [-2.09, 1.61, 33.41], [-5.66, 1.62, 33.09], [-3.62, 4.19, 33.09], [-1.77, 4.93, 32.62], [-0.36, 2.35, 32.62], [-6.41, 0.05, 31.9], [-2.85, 2.64, 31.91], [-5.34, 2.36, 31.17], [-3.93, 4.93, 31.16], [-2.08, 4.2, 30.71], [-0.05, 1.61, 30.71], [-3.63, 1.62, 30.39], [-5.67, 4.18, 30.35], [-0.37, 3.42, 29.95], [-1.77, 0.88, 29.94], [-6.45, 0.59, 29.18], [-2.86, 3.19, 29.2], [-3.96, 0.87, 28.49], [-5.38, 3.43, 28.39], [-0.06, 4.24, 27.94], [-2.13, 1.61, 28.01], [-5.73, 1.44, 27.56], [-3.63, 4.21, 27.73], [-1.79, 4.98, 27.33], [-0.37, 2.39, 27.06], [-3.18, 2.6, 26.73]], "relaxed_positions_A": [[-3.56, 2.05, 7.22], [-1.78, 0.91, 6.88], [-1.78, 3.34, 6.95], [-1.78, 4.68, 8.49], [-3.56, 0.69, 8.73], [-3.57, 3.31, 8.78], [-3.56, 2.52, 10.71], [-1.78, 1.57, 10.7], [-1.78, 4.14, 10.55], [-1.78, 0.0, 12.39], [-3.56, 1.04, 12.39], [-3.56, 3.61, 12.39], [-3.56, 2.58, 14.17], [-1.78, 1.54, 14.17], [-1.78, 4.11, 14.17], [-1.78, 0.0, 15.95], [-3.56, 1.04, 15.95], [-3.56, 3.61, 15.95], [-3.56, 2.58, 17.73], [-1.78, 1.54, 17.73], [-1.78, 4.11, 17.73], [-1.78, 0.0, 19.51], [-3.56, 1.04, 19.51], [-3.56, 3.61, 19.51], [-3.57, 2.56, 21.26], [-1.79, 1.53, 21.42], [-1.74, 4.14, 21.28], [-1.77, 5.05, 23.25], [-3.75, 1.06, 23.25], [-3.5, 3.66, 23.01], [-3.53, 2.52, 24.75], [-1.79, 1.33, 24.77], [-1.77, 3.83, 24.84], [-0.0, 2.05, 7.22], [-5.35, 0.91, 6.88], [-5.35, 3.34, 6.95], [-5.35, 4.68, 8.49], [-7.13, 0.69, 8.73], [-0.0, 3.31, 8.78], [-7.13, 2.52, 10.71], [-5.35, 1.57, 10.7], [-5.35, 4.14, 10.55], [-5.35, 0.0, 12.39], [0.0, 1.04, 12.39], [0.0, 3.61, 12.39], [0.0, 2.58, 14.17], [-5.35, 1.54, 14.17], [-5.35, 4.11, 14.17], [-5.35, 0.0, 15.95], [0.0, 1.04, 15.95], [0.0, 3.61, 15.95], [0.0, 2.58, 17.73], [-5.35, 1.54, 17.73], [-5.35, 4.11, 17.73], [-5.35, 0.0, 19.51], [0.0, 1.04, 19.51], [0.0, 3.61, 19.51], [-0.01, 2.57, 21.27], [-5.35, 1.54, 21.21], [-5.36, 4.09, 21.3], [-5.35, 4.93, 23.15], [-6.95, 1.06, 23.28], [-0.04, 3.62, 23.07], [-0.1, 2.48, 24.82], [-5.44, 1.5, 25.63], [-5.31, 3.82, 24.83], [-2.54, 3.27, 50.73], [-3.92, 0.88, 50.14], [-5.34, 3.48, 50.11], [-7.11, 4.31, 49.61], [-2.12, 1.68, 49.7], [-5.62, 1.64, 49.44], [-3.59, 4.23, 49.45], [-1.76, 4.99, 48.88], [-0.36, 2.38, 48.96], [-6.35, 0.16, 48.19], [-2.87, 2.67, 48.17], [-5.35, 2.43, 47.41], [-3.94, 4.99, 47.44], [-2.11, 4.25, 47.0], [-0.06, 1.68, 47.01], [-3.63, 1.66, 46.66], [-5.66, 4.25, 46.66], [-0.38, 3.51, 46.21], [-1.79, 0.93, 46.21], [-6.44, 0.66, 45.47], [-2.87, 3.22, 45.46], [-3.95, 0.93, 44.75], [-5.36, 3.51, 44.76], [-0.06, 4.24, 44.28], [-2.11, 1.67, 44.28], [-5.68, 1.68, 43.96], [-3.64, 4.25, 43.96], [-1.79, 5.0, 43.49], [-0.38, 2.42, 43.49], [-6.44, 0.12, 42.77], [-2.87, 2.7, 42.76], [-5.35, 2.42, 42.04], [-3.95, 4.99, 42.04], [-2.12, 4.26, 41.57], [-0.07, 1.67, 41.57], [-3.63, 1.67, 41.24], [-5.67, 4.25, 41.25], [-0.39, 3.51, 40.78], [-1.8, 0.93, 40.77], [-6.43, 0.65, 40.05], [-2.87, 3.23, 40.04], [-3.95, 0.93, 39.32], [-5.36, 3.51, 39.33], [-0.06, 4.24, 38.85], [-2.11, 1.67, 38.85], [-5.68, 1.68, 38.53], [-3.64, 4.25, 38.53], [-1.79, 5.0, 38.06], [-0.38, 2.42, 38.06], [-6.44, 0.12, 37.34], [-2.87, 2.7, 37.33], [-5.35, 2.42, 36.61], [-3.95, 4.99, 36.61], [-2.12, 4.26, 36.14], [-0.07, 1.67, 36.14], [-3.63, 1.67, 35.82], [-5.67, 4.25, 35.82], [-0.39, 3.51, 35.35], [-1.8, 0.93, 35.34], [-6.43, 0.65, 34.62], [-2.87, 3.23, 34.62], [-3.95, 0.93, 33.89], [-5.36, 3.51, 33.9], [-0.06, 4.24, 33.43], [-2.11, 1.67, 33.42], [-5.68, 1.68, 33.1], [-3.64, 4.25, 33.1], [-1.79, 5.0, 32.63], [-0.38, 2.42, 32.63], [-6.43, 0.12, 31.9], [-2.88, 2.7, 31.91], [-5.36, 2.42, 31.18], [-3.96, 5.0, 31.18], [-2.12, 4.26, 30.72], [-0.08, 1.66, 30.71], [-3.65, 1.68, 30.4], [-5.69, 4.23, 30.37], [-0.39, 3.5, 29.93], [-1.79, 0.93, 29.95], [-6.49, 0.65, 29.19], [-2.88, 3.25, 29.2], [-4.0, 0.9, 28.52], [-5.41, 3.45, 28.42], [-0.15, 4.26, 27.99], [-2.16, 1.64, 28.03], [-5.74, 1.57, 27.6], [-3.68, 4.23, 27.72], [-1.84, 5.02, 27.32], [-0.42, 2.43, 27.1], [-3.2, 2.62, 26.72]], "largest_force_eV_per_A": 0.069}, "notes_on_the_results": {"warnings": ["Alone, the slab of Rh₂O₃ has states deep in its gap, as a face that isn't fully reconstructed does. Its bare levels, the dipole and the work may therefore be far from a real surface's.", "The joined cell has next to no gap in r²SCAN, so the offsets depend on how the states there are filled."]}, "run_times": ["structure search with the learned potential PET-MAD and D3 (156 atoms): 335 s on 16 vCPUs (AMD EPYC).", "r²SCAN+rVV10 potentials and edges of a bulk crystal in our DFT code, 2 runs (6 to 20 atoms): 4 to 10 s each on 16 vCPUs (AMD EPYC).", "HSE06 band edges of a bulk crystal in our DFT code (6 atoms): 7 s on 16 vCPUs (AMD EPYC).", "HSE06 band edges of a bulk crystal in our DFT code (20 atoms): 6 s on 60 vCPUs (AMD EPYC).", "r²SCAN+rVV10 relaxation of a slab in our DFT code, 3 runs (66 to 156 atoms): 51 to 640 s each on 16 vCPUs (AMD EPYC).", "r²SCAN+rVV10 single point of a slab in our DFT code, 3 runs (66 to 156 atoms): 63 to 274 s each on 16 vCPUs (AMD EPYC, Intel Xeon)."]}